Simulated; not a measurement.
{"formula": "La2Ni4InSi3", "space_group": "P-4m2", "property": "orbital make-up of the electronic states", "method": {"name": "r²SCAN, with Löwdin's projections of the states", "program": "our DFT code", "known_error": "In our tests on 61 crystals, our DFT code and VASP agreed within 0.05 eV on a centre and 1 point on a share nine times in ten, but another choice of orbitals often changes a share by 10 to 60% of itself, and typically moves a centre by 0.1 eV, or by 0.3 for an early metal's d and 0.7 for a metal's p."}, "notes": ["Our DFT code projects the states on free atoms' orbitals, made orthogonal by Löwdin's method, and our own script averages over energy, so counts and shares are approximate.", "A shell's centre is the mean energy of the middle 80% of its filled states, over all its element's atoms, and its marks are the means around their 10% and 90% points. Its count includes its share of the bonds, so a formally empty shell has one too.", "Energies are from the Fermi level, and states are counted down to −12 eV, or −17 for La 5d, In 5s, In 5p and Si 3p. A shell may have gaps between its marks, so its centre is a mean and needn't be a level. Weight in a distant band can pull a mark far out, and the centre too.", "Densities of states are of both spins, and are converged to about 5%, except beside narrow peaks and in dips. Those at the Fermi level are averaged over about 0.1 eV, so beside a steep edge they take in its tail.", "The rest of the states lies in shells that aren't named, such as most elements' outer s, or in no orbital, as between the atoms. Most metals' empty p shells aren't projected on, so their neighbours' counts and shares take in part of that weight.", "The d shell of La is wide enough to take in part of the neighbours' states, so its weight in the filled states and at the Fermi level can be too high.", "The f shell of La is empty in the free atom, so its count is mixed in from other states, and its weight in the filled states and at the Fermi level depends much on the projection.", "These states are calculated without spin–orbit coupling, which would split In 5p."], "values": {"filled_shells": {"La 5d": {"electrons_per_atom": 2.3, "centre_eV": -2.76, "lower_mark_eV": -7.6, "upper_mark_eV": -0.3}, "La 4f": {"electrons_per_atom": 0.2, "centre_eV": -1.88, "lower_mark_eV": -4.7, "upper_mark_eV": -0.3}, "Ni 3d": {"electrons_per_atom": 8.9, "centre_eV": -2.0, "lower_mark_eV": -3.3, "upper_mark_eV": -0.9}, "In 5s": {"electrons_per_atom": 1.1, "centre_eV": -6.12, "lower_mark_eV": -9.5, "upper_mark_eV": -2.1}, "In 5p": {"electrons_per_atom": 2.2, "centre_eV": -3.57, "lower_mark_eV": -10.1, "upper_mark_eV": -0.4}, "Si 3p": {"electrons_per_atom": 3.0, "centre_eV": -3.12, "lower_mark_eV": -6.1, "upper_mark_eV": -0.6}}, "states_at_the_fermi_level_per_eV_per_atom": 0.67, "mean_states_per_eV_per_atom_in_ranges_from_the_fermi_level": {"−1.5 to 0 eV": 0.8, "−0.3 to 0 eV": 0.69, "0 to 0.3 eV": 0.61, "0 to 1.5 eV": 0.42}, "shares_at_the_fermi_level_percent": {"Ni 3d": 39, "La 5d": 23, "Si 3p": 21, "In 5p": 7, "La 4f": 2, "In 5s": 1, "the rest": 8}, "states_at_the_fermi_level_per_eV_per_atom_of_its_element": {"La 5d": 0.76, "La 4f": 0.075, "Ni 3d": 0.64, "In 5s": 0.039, "In 5p": 0.47, "Si 3p": 0.46}}, "structure": {"cell": {"a": 4.167, "c": 9.844}, "sites": [["La", "2g", 0, 0.5, 0.2385], ["Ni", "1a", 0, 0, 0], ["Ni", "1b", 0.5, 0.5, 0], ["Ni", "2g", 0, 0.5, 0.6457], ["In", "1c", 0.5, 0.5, 0.5], ["Si", "1d", 0, 0, 0.5], ["Si", "2g", 0, 0.5, 0.8844]], "relaxed_in": "r²SCAN", "starting_structure": "a guess, made by putting other elements into a known structure and scaling its cell"}, "ground_state": {"method": "r²SCAN", "program": "our DFT code", "energy_above_hull_meV_per_atom": 70, "magnetic_order": "none"}, "notes_on_the_results": {"notes": ["Within 1.5 eV of the Fermi level the density of states, per eV and atom and averaged over about 0.1 eV, is highest (1.54) at the lower end of that range. Within 1.5 eV of the Fermi level it is lowest (0.23) at +1.45 eV."]}, "run_times": {"this_property": ["Our DFT code, r²SCAN single point with density of states (10 atoms, 324 k-points, 1,792-point k-mesh for the density of states): 31 s on 16 vCPUs (AMD EPYC)."]}}